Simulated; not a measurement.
{"material": "amorphous Al₆₁Ta₂₈Si₁₁ oxide", "family": "silicate, aluminate and oxynitride glasses", "design": {"Al": 61, "Mg": 0, "Sr": 0, "La": 0, "Y": 0, "Sc": 0, "Ta": 28, "Ti": 0, "nitrogen": 0}, "nominal_atomic_percent": {"Al": 21.52, "Ta": 9.88, "Si": 3.88, "O": 64.73}, "method": "One small cell of this glass, which a learned potential quenched from the melt. r²SCAN in the DFT code relaxed the atoms without spin, in a cell whose volume the potential had set, and HSE06 was run on the result. A gap lies between a cell's highest filled and lowest empty levels at Γ, so tail and defect states count. The formation energy is from the elements' crystals and O₂ and N₂ molecules, with no correction. The quench is many orders of magnitude faster than any real melt's, and the glass has no hydrogen or pores, so a deposited film may be denser or lighter. This composition may crystallise or unmix when it is really melted.", "check_against_measurements": "None of these values has been checked against measurements.", "atoms_in_the_cell": {"Al": 18, "O": 53, "Si": 3, "Ta": 8}, "shows_crystalline_order": false, "formation_energy_ev_per_atom": -3.031, "r2scan_gap_ev": 3.846, "hse06_gap_ev": 5.039, "relaxation": {"converged": true, "steps": 10, "energy_change_ev": -0.239, "largest_force_left_ev_per_angstrom": 0.058}, "structure_from_the_learned_potential": {"cubic_cell_side_angstrom": 10.268, "positions_angstrom": {"Al": [[7.911, 2.087, 4.456], [9.851, 8.499, 4.197], [10.241, 5.509, 3.166], [5.544, 8.174, 8.15], [3.219, 8.859, 2.192], [10.182, 3.996, 5.463], [6.209, 8.859, 0.861], [1.492, 3.267, 7.718], [5.981, 0.499, 8.469], [7.648, 4.606, 3.347], [1.541, 1.593, 9.698], [3.572, 7.115, 0.161], [5.353, 2.647, 5.81], [2.759, 3.913, 4.785], [2.118, 6.55, 4.436], [3.601, 0.727, 7.319], [8.753, 2.127, 8.835], [1.327, 5.973, 7.486]], "O": [[8.438, 8.617, 3.244], [9.391, 8.32, 5.888], [3.379, 0.272, 2.559], [3.617, 5.458, 0.737], [4.105, 3.97, 5.96], [5.689, 1.425, 9.964], [6.637, 10.197, 2.007], [4.014, 7.089, 8.71], [8.291, 1.943, 0.265], [3.254, 7.802, 3.641], [2.21, 2.72, 0.591], [6.334, 9.161, 9.447], [3.446, 5.351, 3.733], [5.175, 1.577, 7.175], [2.39, 6.506, 6.199], [7.073, 7.412, 1.186], [0.535, 10.0, 4.066], [6.803, 8.785, 6.961], [7.569, 2.874, 2.842], [6.913, 3.2, 5.33], [6.233, 6.415, 8.114], [4.695, 1.637, 4.515], [9.281, 8.754, 8.807], [2.204, 8.053, 0.884], [5.219, 4.189, 8.34], [1.212, 4.835, 4.517], [2.516, 0.323, 5.998], [7.502, 0.403, 4.544], [8.705, 5.543, 2.153], [9.036, 4.837, 4.407], [6.245, 5.606, 3.457], [10.021, 0.442, 6.814], [2.528, 4.739, 8.093], [8.417, 5.884, 9.809], [4.474, 9.65, 7.988], [5.906, 8.494, 3.877], [7.772, 0.823, 8.041], [1.16, 7.14, 8.752], [1.592, 2.835, 5.926], [4.578, 8.228, 1.192], [9.638, 2.337, 4.904], [1.09, 10.233, 10.057], [0.239, 2.461, 8.801], [0.57, 7.117, 3.727], [0.224, 4.637, 7.092], [6.532, 4.063, 0.463], [4.962, 6.577, 5.892], [7.998, 3.589, 8.217], [9.763, 7.611, 0.994], [2.568, 1.825, 8.27], [4.752, 2.58, 2.01], [2.695, 2.778, 3.379], [1.118, 4.868, 1.959]], "Si": [[3.946, 1.659, 3.114], [8.441, 6.651, 0.968], [7.141, 9.521, 3.462]], "Ta": [[2.757, 4.089, 1.685], [6.969, 4.861, 9.028], [6.618, 2.266, 1.059], [0.565, 8.43, 9.955], [5.009, 6.827, 4.079], [4.271, 5.503, 7.426], [0.851, 0.94, 5.437], [8.555, 9.368, 7.217]]}}, "structure_relaxed_by_dft": {"cubic_cell_side_angstrom": 10.268, "positions_angstrom": {"Al": [[7.948, 2.072, 4.422], [9.839, 8.495, 4.189], [10.197, 5.466, 3.208], [5.548, 8.169, 8.168], [3.212, 8.888, 2.197], [10.215, 3.974, 5.503], [6.194, 8.86, 0.872], [1.533, 3.289, 7.717], [6.039, 0.469, 8.433], [7.546, 4.512, 3.578], [1.526, 1.554, 9.644], [3.538, 7.115, 0.176], [5.388, 2.671, 5.748], [2.751, 3.938, 4.792], [2.103, 6.567, 4.411], [3.658, 0.753, 7.285], [8.762, 2.145, 8.81], [1.355, 5.996, 7.484]], "O": [[8.434, 8.662, 3.23], [9.356, 8.299, 5.869], [3.376, 0.307, 2.524], [3.544, 5.456, 0.747], [4.135, 3.995, 5.952], [5.748, 1.406, 9.927], [6.614, 10.216, 2.01], [4.042, 7.068, 8.735], [8.297, 1.978, 0.233], [3.234, 7.835, 3.637], [2.158, 2.707, 0.544], [6.373, 9.14, 9.456], [3.444, 5.395, 3.772], [5.251, 1.58, 7.115], [2.336, 6.558, 6.168], [7.02, 7.39, 1.223], [0.539, 9.98, 4.094], [6.793, 8.82, 6.992], [7.593, 2.838, 2.82], [6.927, 3.298, 5.191], [6.247, 6.391, 8.093], [4.756, 1.689, 4.436], [9.264, 8.645, 8.781], [2.164, 8.08, 0.896], [5.232, 4.16, 8.324], [1.199, 4.837, 4.518], [2.586, 0.376, 5.955], [7.474, 0.417, 4.551], [8.654, 5.54, 2.238], [9.036, 4.828, 4.483], [6.186, 5.593, 3.512], [10.139, 0.339, 6.844], [2.571, 4.769, 8.099], [8.387, 5.854, 9.882], [4.491, 9.676, 8.017], [5.909, 8.498, 3.891], [7.845, 0.819, 8.008], [1.188, 7.136, 8.79], [1.609, 2.866, 5.934], [4.552, 8.245, 1.181], [9.638, 2.312, 4.985], [0.999, 10.215, 10.002], [0.249, 2.458, 8.759], [0.539, 7.102, 3.7], [0.267, 4.648, 7.124], [6.504, 4.048, 0.426], [4.978, 6.616, 5.919], [8.007, 3.613, 8.154], [9.696, 7.627, 1.015], [2.601, 1.828, 8.262], [4.693, 2.632, 1.936], [2.681, 2.803, 3.377], [1.109, 4.816, 1.996]], "Si": [[3.95, 1.706, 3.07], [8.39, 6.629, 1.051], [7.123, 9.54, 3.463]], "Ta": [[2.73, 4.043, 1.657], [7.006, 4.851, 9.038], [6.633, 2.248, 1.036], [0.526, 8.391, 9.978], [4.988, 6.841, 4.103], [4.324, 5.472, 7.446], [0.882, 0.916, 5.454], [8.562, 9.326, 7.214]]}}, "run_times": ["a learned potential's quench at 7 K/ps in LAMMPS, 4 melts to a run, 4 runs (397 to 402 atoms): 2,903 to 4,161 s each on 4 vCPUs (AMD EPYC).", "a learned potential's quench of 6 small cells in LAMMPS (82 atoms): 172 s on 4 vCPUs (Intel Xeon).", "r²SCAN relaxation, 6 runs (77 to 82 atoms): 26 to 54 s each on 16 vCPUs (AMD EPYC).", "r²SCAN single point, 6 runs (77 to 82 atoms): 6 to 12 s each on 16 vCPUs (AMD EPYC, Intel Xeon).", "HSE06 single point, 6 runs (77 to 82 atoms): 14 to 49 s each on 16 vCPUs (AMD EPYC, Intel Xeon)."]}